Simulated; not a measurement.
{"property": "segregation of a dopant, solute or vacancy to a planar fault", "host": "GaP", "host_structure": "zinc-blende", "fault": "coherent twin boundary on (1 1 1)", "guest": "Ge on a site of Ga, at a charge of +1", "series": ["Guests on sites of Ga at the coherent twin boundary on (1 1 1) in zinc-blende GaP"], "definition": "A segregation energy is that of the cell with the guest at a site, less that with it at the reference, 8.3 Å from the fault's middle. A negative one means that the fault binds the guest. The twin is a rotated one, which keeps the crystal's polarity. The cell has a uniform background of opposite charge, and no free carriers. The record is for this charge alone, which needn't be the stable one. The fault is polar: in r²SCAN an electron's potential energy steps by −0.003 eV across it, as the height rises towards the cation face. So a positive guest lies 0.003 eV higher anywhere above the fault, until free carriers screen the step. Its energies are shifted to count from the crystal on the other side, with the repeated cell's own field taken out. Every method takes r²SCAN's step, so they agree more than they otherwise would. ", "method": "r²SCAN in VASP 6.6.1, with plane waves and PAW, in a fixed periodic cell of 288 sites, in which the faults lie 19 Å apart and the guest 13.4 Å from its images. The learned potential PET-MAD, which knows no charge, relaxed 24 starts, with the guest or its neighbours pushed off each site. r²SCAN relaxed every atom, from each ideal site, shaken and without symmetry. It took the PAW files P, Ga and Ge_d, and our own optimiser moved the atoms. Any Bader charges are critic2's, on VASP's grid, and any moments are within the PAW spheres. The plane waves had a cutoff of 390 eV, with Gaussian smearing of 0.01 eV, and energies are taken to zero width. The k-mesh was 2×2×1, shifted off Γ. Each final structure was run with and without spin, unless it had closed shells and a gap of over 0.4 eV, and the lower state kept. HSE06 and PBEsol repeated the main sites as single points on r²SCAN's structures, at 390 and 390 eV. The structures were scaled by 1.001 for PBEsol, which brings the pure host to that functional's own volume. HSE06 began from r²SCAN's spin, at the one k-point (¼, ¼, ¼) and with a coarser grid for the orbitals, and its energies add r²SCAN's change from those to its own mesh and grid. There is no spin–orbit coupling, and no vibration or temperature. Neighbours are listed out to 2.89 Å, or to 1.22 times the nearest one's distance if that is more. The clean fault's and the perfect crystal's values are from smaller cells, with their own meshes and cutoffs. VASP's warning BRMIX is harmless where it comes from starting a charged cell with neutral atoms' densities.", "known_errors": "No segregation energy has been checked against a measurement. Wider or longer cells moved ten guests' energies by 0.003 eV (3%) on average, and at most by 0.019. A search with about three times the starts, and harder shakes, changed one of 32 cases drawn at random by over 0.01 eV: an interstitial H, by 0.08. None of those guests had a lone pair. Any checks and tests that are quoted were made in another program, our DFT code, on like cells. On 33 cases in semiconductors, the two programs' segregation energies differed on average by 0.005 eV (2%) in r²SCAN and 0.004 (2%) in HSE06, and at most by 0.04 of 1.5 eV.", "segregation_energy_on_the_site_nearest_the_fault's_middle_eV": {"r2SCAN": 0.002, "HSE06": 0.006, "PBEsol": 0.0}, "agreement": "Every method is within 0.01 of zero.", "lowest_site_near_the_fault": {"height_ang": 1.98, "segregation_energy_eV": {"r2SCAN": -0.005, "HSE06": -0.005, "PBEsol": -0.005}}, "sites": [{"height_ang": -1.19, "segregation_energy_eV": {"r2SCAN": 0.002, "HSE06": 0.006, "PBEsol": 0.0}, "r2SCAN": {"without_the_guest": {"stacking": "hexagonal", "neighbours_ang": "3 P at 2.369, 1 P at 2.378"}, "neighbours_ang": "3 P at 2.353, 1 P at 2.364", "move_off_the_site_ang": 0.01, "bader_charge_e": 0.7, "gap_on_a_mesh_that_misses_the_band_edges_eV": 1.65}}, {"height_ang": 1.98, "segregation_energy_eV": {"r2SCAN": -0.005, "HSE06": -0.005, "PBEsol": -0.005}, "r2SCAN": {"without_the_guest": {"stacking": "cubic", "neighbours_ang": "4 P at 2.368"}, "neighbours_ang": "4 P at 2.349", "move_off_the_site_ang": 0.01, "bader_charge_e": 0.7, "gap_on_a_mesh_that_misses_the_band_edges_eV": 1.58}}, {"height_ang": -4.35, "segregation_energy_eV": {"r2SCAN": 0.002}, "r2SCAN": {"without_the_guest": {"stacking": "cubic", "neighbours_ang": "4 P at 2.367"}, "neighbours_ang": "2 P at 2.350, 2 P at 2.353", "move_off_the_site_ang": 0.01, "bader_charge_e": 0.7, "gap_on_a_mesh_that_misses_the_band_edges_eV": 1.72}}, {"height_ang": 5.13, "segregation_energy_eV": {"r2SCAN": 0.001}, "r2SCAN": {"without_the_guest": {"stacking": "cubic", "neighbours_ang": "4 P at 2.367"}, "neighbours_ang": "4 P at 2.352", "move_off_the_site_ang": 0.01, "bader_charge_e": 0.7, "gap_on_a_mesh_that_misses_the_band_edges_eV": 1.72}}, {"height_ang": -7.5, "segregation_energy_eV": {"r2SCAN": 0.0}, "r2SCAN": {"without_the_guest": {"stacking": "cubic", "neighbours_ang": "4 P at 2.367"}, "neighbours_ang": "4 P at 2.352", "move_off_the_site_ang": 0.0, "bader_charge_e": 0.7, "gap_on_a_mesh_that_misses_the_band_edges_eV": 1.72}}, {"height_ang": 8.29, "role": "the reference", "stands_at_eV": 0.002, "r2SCAN": {"without_the_guest": {"stacking": "cubic", "neighbours_ang": "4 P at 2.367"}, "neighbours_ang": "4 P at 2.351", "move_off_the_site_ang": 0.0, "bader_charge_e": 0.7, "gap_on_a_mesh_that_misses_the_band_edges_eV": 1.72}}], "clean_fault_r2SCAN": {"energy_mJ_per_m2": 20.4, "expansion_along_the_normal_ang": 0.013, "volume_for_each_site_ang3": 20.43}, "perfect_crystal_r2SCAN": {"space_group": "F-43m (216)", "unstrained_cell_to_which_the_indices_refer": {"a_ang": 5.466, "b_ang": 5.466, "c_ang": 5.466, "alpha": 90.0, "beta": 90.0, "gamma": 90.0}, "bulk_modulus_at_fixed_shape_and_sites_GPa": 91, "unstrained_gap_on_its_own_denser_mesh_eV": 1.9}, "structures_r2SCAN": {"about": "The atoms are those nearest the guest, in Å from it, with z along the fault's normal.", "cell_ang": [[11.596, -6.695, 0.0], [0.0, 13.39, 0.0], [0.0, 0.0, 37.899]], "at_a_height_of_-1.19_ang": ["Ge 0.000 0.000 0.000", "P 1.921 1.109 -0.788", "P 0.000 -2.218 -0.787", "P -1.921 1.109 -0.787", "P 0.000 0.000 2.364", "Ga -1.960 -3.345 0.023", "Ga 1.918 3.370 0.022", "Ga 3.878 -0.024 0.022", "Ga 1.960 -3.346 0.022", "Ga -3.877 -0.024 0.022", "Ga -1.918 3.371 0.023", "Ga 0.002 -2.215 -3.187", "Ga -1.917 1.109 -3.187", "Ga 1.921 1.109 -3.188", "Ga 1.957 1.130 3.171", "Ga 0.000 -2.259 3.171", "Ga -1.957 1.130 3.171"], "at_the_reference": ["Ge 0.000 0.000 0.000", "P 0.000 -0.001 2.350", "P 1.919 1.108 -0.786", "P 0.000 -2.217 -0.786", "P -1.920 1.108 -0.786", "Ga 1.918 3.370 0.017", "Ga 3.878 -0.024 0.017", "Ga -1.959 -3.347 0.017", "Ga 1.959 -3.347 0.017", "Ga -3.878 -0.024 0.017", "Ga -1.919 3.370 0.017", "Ga 0.000 2.260 3.155", "Ga 1.919 1.108 -3.188", "Ga 1.958 -1.131 3.155", "Ga -0.001 -2.216 -3.188", "Ga -1.958 -1.132 3.156", "Ga -1.920 1.108 -3.188"]}, "run_times": ["r²SCAN relaxation of the perfect crystal, in VASP (2 atoms): 101 s on 16 vCPUs (AMD EPYC).", "r²SCAN relaxation of a fault, with single points of it and of the perfect crystal, in VASP, 2 runs (24 to 44 atoms): 534 to 1,458 s each on 32 vCPUs (AMD EPYC).", "a search of a guest's sites and forms on the learned potential PET-MAD (288 atoms): 98 s on 16 vCPUs (Intel Xeon).", "r²SCAN runs of the wide cell without a guest, in VASP, 2 runs (288 atoms): 1,209 to 5,786 s each on 32 vCPUs (AMD EPYC).", "r²SCAN relaxation and single point of a guest at one site, in VASP, 6 runs (288 atoms): 4,194 to 5,883 s each on 32 vCPUs (AMD EPYC).", "HSE06 single points on r²SCAN's structures, in VASP, 3 runs (288 atoms): 8,031 to 8,737 s each on 32 vCPUs (AMD EPYC, Intel Xeon).", "PBEsol search for the perfect crystal's volume, in VASP (2 atoms): 11 s on 16 vCPUs (AMD EPYC).", "PBEsol single points on r²SCAN's structures, in VASP, 3 runs (288 atoms): 683 to 798 s each on 32 vCPUs (AMD EPYC)."]}